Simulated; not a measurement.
{"reaction": "Ni(NH2)Cl + NH3 → Ni(NH2)2 + HCl", "what": "Protolysis in the gas: the NH2 of NH3 takes the place of Cl on Ni, and that leaves with its H.", "about": "One reaction of two uncharged molecules in the gas. The first is a precursor for atomic layer or chemical vapour deposition, a fragment of one or the product of its earlier exchanges, and the other a co-reactant, etchant, by-product or radical that it may meet. Such reactions run where doses overlap, and are only analogues of those on a surface. The reaction was listed by rule, so the same pair may react faster in another way, and its molecules may never have been made. Each is taken as a monomer, though some, such as BH3 and many of Al's, dimerise. Formulas show which atoms are joined, and no multiple bonds.", "method": {"program": "PySCF 2.15.1, in Gaussian basis sets with density fitting. Elements beyond Kr have scalar-relativistic core potentials, and lighter ones no relativity.", "search": "The learned potential OrbMol-v2 searched each molecule's shapes, conformers and spins. It sought the path from random guesses with the bonds half made, and by drawing the free molecules together, and followed each saddle down on both sides. Isomers of one complex are taken to interconvert freely.", "structures": "The lowest few forms of each molecule and the lowest path's saddles were relaxed in ωB97X-D3(BJ), in def2-TZVP with def2-SVP on C and H. So were that path's intermediates, and the reactants' complex and the deepest one where the potential binds them by over 34 kJ/mol, in one whole spin. That functional also gave the harmonic vibrations (by finite differences), the dipoles, the Mayer bond orders and the Hirshfeld charges, whose free atoms are spherical, spin-restricted Hartree–Fock ones.", "energies": "Single points on those structures in def2-TZVPD, with no counterpoise correction. ωB97M-V is the main method, and each molecule has the spin that is lowest in it. Open shells are unrestricted, and so is a singlet saddle, pair's complex or molecule with a partly filled d shell, where ωB97X-D3(BJ) finds that lower. Those states were tested for stability only in that functional, from which the others start. The d⁰ molecules of Cr, Ru and Os were tested too, unless a doubt says otherwise, but are taken as open shells only where all four functionals prefer that by 8 kJ/mol or more, since exact exchange favours it. Other singlet molecules are restricted and untested. r²SCAN has no exact exchange, and usually puts barriers too low. Spin–orbit coupling is left out, but for the levels of free O, OH and halogen atoms, which are from separate first-order PBE0 runs in our DFT code.", "CCSD(T)": "On restricted Hartree–Fock orbitals with a frozen core, in def2-TZVPP, plus MP2's change on going to def2-QZVPP. It isn't extrapolated to a complete basis. Transition metals' outer s and p shells, and the d shells of Ga to Br and In to I, are correlated in these valence bases with no counterpoise correction, which overbinds their saddles and complexes (by up to 26 kJ/mol, or 39%, in a few tests in MP2).", "thermal_terms": "Ideal gases at 1 bar, of rigid rotors with unscaled harmonic vibrations, each in one conformer. The entropy of modes under about 100 cm⁻¹ is damped by Grimme's formula. All the methods share these terms.", "rates": "Transition-state theory from the free reactants over each saddle, with Eckart's tunnelling. That is in series with their meeting, as hard spheres 5 Å across, and with the products' parting, by detailed balance with such a meeting (or for a single product, with its falling apart at kT/h). They're forward rates, in the limit of high pressure, with any complex in a steady state. An error of 10 kJ/mol changes one eightfold at 300 °C. The shared entropies' error can be tenfold too, and isn't in the spread."}, "known_errors": ["Against measurements on small molecules, ωB97M-V missed three of our five marks. Its reaction enthalpies are off by 7 kJ/mol on average (8%) in 27 cases with no transition metal, which passed, and by 20 (24%) in 14 with one, which missed. Its 16 rates of abstraction are off threefold on average, which passed. Its 12 other rates are off twentyfold, and their changes between like cases by 106%, which missed. The worst are its only two of transition metals: Ti(NMe2)4 with NH3 is ten million times too slow, for no known reason, and Fe(CO)4 with H2, which changes spin, 20,000 times too fast. Its 20 activation energies are off by 7 kJ/mol (42%), which missed. In that order CCSD(T), which lacks that Ti case, is off by 6%, 16%, elevenfold, eightfold and 21%. Four more cases have no calculated rate. Nearly all the rates are of silanes and germanes, and none is of Mo, W, Ru, Rh or Ir, nor of an exchange between centres, a silylation, an addition to an oxo or a transfer of O.", "In 47 random cases with a rate, most of them small, a separate search from other random starts gave one over ten times higher in 1 (2%), by 300,000 times, and over ten times lower in 2.", "DFT refines only the potential's lowest saddle for a stage, unless that fails. "], "molecules": {"Ni(NH2)Cl": {"spin": "triplet", "reacting_bonds": ["Ni–Cl 2.11 Å, order 0.98"], "charges_e": ["Ni +0.42"], "dipole_D": 4.16, "symmetry_number": 2}, "NH3": {"spin": "singlet", "reacting_bonds": ["H–N 1.01 Å, order 1.00"], "dipole_D": 1.7, "symmetry_number": 3}, "Ni(NH2)2": {"spin": "triplet", "other_spins_over_it_kJ_mol": {"singlet, as one determinant that mixes spins (⟨S²⟩ is 0.78 in ωB97M-V), so the pure spin's gap can be twice this": {"ωB97M-V": 30.0, "PW6B95-D3(BJ)": 26.3, "PBE0-D3(BJ)": 29.8, "r²SCAN-D4": 14.9}}, "reacting_bonds": ["Ni–N 1.79 Å, order 1.01"], "charges_e": ["Ni +0.41"], "dipole_D": 0.0, "symmetry_number": 4}, "HCl": {"spin": "singlet", "reacting_bonds": ["H–Cl 1.28 Å, order 0.99"], "dipole_D": 1.26, "symmetry_number": 1}}, "reaction_enthalpy_at_298_K_kJ_mol": {"ωB97M-V": 103.8, "PW6B95-D3(BJ)": 104.6, "PBE0-D3(BJ)": 103.8, "r²SCAN-D4": 99.8, "CCSD(T)": 97.8, "range": "6.8 kJ/mol, 7% of their mean size", "signs": "agree"}, "of_which_zero_point_kJ_mol": -8.9, "reaction_entropy_at_298_K_J_mol_K": -12.4, "ωB97M-V_reaction_free_energy_at_1_bar_kJ_mol": {"100 °C": 108.2, "200 °C": 108.8, "300 °C": 109.1, "400 °C": 109.1}, "paths": [{"whole_spin": "triplet", "tries": 72, "path": "The lowest found. A lower one may exist.", "stages": [{"no_barrier": "On the potential the free products can fall together into the reactants' complex with no barrier. ωB97X-D3(BJ) single points at 21 places on that approach, from +7 to -229 kJ/mol over those molecules in their lowest spins, show none over 4 kJ/mol, though one between two of them wouldn't show, and that functional and basis tend to bind more than ωB97M-V does."}], "lowest_complexes_found": [{"what": "the reactants' complex", "enthalpy_over_the_free_reactants_at_298_K_kJ_mol": {"ωB97M-V": -99.1, "PW6B95-D3(BJ)": -93.5, "PBE0-D3(BJ)": -98.3, "r²SCAN-D4": -106.5, "range": "13.0 kJ/mol, 13% of their mean size", "signs": "agree"}, "entropy_at_298_K_J_mol_K": -125.2, "parting": ["Ni–Cl 2.16 Å, order 0.89", "H–N 1.02 Å, order 0.98"], "forming": ["Ni–N 2.09 Å, order 0.38", "H–Cl 2.89 Å, order 0.03"], "charge_on_the_first_reactants_atoms_e": -0.26, "spin_on_them": 1.94}]}], "rates": {"no_saddle": "The methods enter only by the reaction's free energy, so their agreement says nothing of the rate's error.", "°C": [100, 200, 300, 400], "log10_rate_constant_cm3_per_molecule_and_s": {"ωB97M-V": [-24.5, -21.3, -19.2, -17.7], "PW6B95-D3(BJ)": [-24.6, -21.4, -19.3, -17.8], "PBE0-D3(BJ)": [-24.5, -21.3, -19.2, -17.7], "r²SCAN-D4": [-23.9, -20.9, -18.8, -17.4], "CCSD(T)": [-23.7, -20.6, -18.7, -17.2], "range": [0.9, 0.8, 0.6, 0.6]}, "ωB97M-V_log10_chance_per_collision": [-15.3, -12.1, -10.1, -8.6], "ωB97M-V_limited_at_300_°C_by": "the products' parting, so this is only a ceiling, and the need to line up can make the real rate far lower"}, "doubts": ["Some of these results are doubtful; see the notes after them."], "notes_on_the_results": {"doubts": ["CCSD(T) is unsure for Ni(NH2)Cl, whose T1 diagnostic is 0.046."]}, "run_times": ["search over shapes, conformers and spins, with the learned potential OrbMol-v2, 4 runs (2 to 7 atoms): 10 to 72 s each on 4 vCPUs (AMD EPYC).", "ωB97X-D3(BJ) relaxations and vibrations, and single points in four functionals, in PySCF, 2 runs (5 to 7 atoms): 512 to 932 s each on 16 vCPUs (AMD EPYC).", "ωB97X-D3(BJ) relaxations and vibrations, and single points in four functionals, in PySCF, 2 runs (2 to 4 atoms): 8 to 16 s each on 4 vCPUs (AMD EPYC).", "search for a reaction's path, with the learned potential OrbMol-v2 (9 atoms): 101 s on 16 vCPUs (Intel Xeon).", "ωB97X-D3(BJ) single points along a path, in PySCF (9 atoms): 611 s on 8 vCPUs (AMD EPYC).", "ωB97X-D3(BJ) relaxation of a complex, its vibrations, and single points in four functionals, in PySCF (9 atoms): 610 s on 8 vCPUs (AMD EPYC).", "CCSD(T) in a triple-zeta basis, and MP2 in that and a quadruple-zeta one, in PySCF, 2 runs (5 to 7 atoms): 603 to 970 s each on 8 vCPUs (AMD EPYC).", "CCSD(T) in a triple-zeta basis, and MP2 in that and a quadruple-zeta one, in PySCF, 2 runs (2 to 4 atoms): 4 to 8 s each on 4 vCPUs (AMD EPYC)."]}